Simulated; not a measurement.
{"material": "Fm-3m Co(100) on P4₂/nmc ZrO₂(001)", "family": "metals on semiconductors and insulators", "design": {"substrate": "ZrO2 P4_2/nmc", "film": "Co Fm-3m", "fit": 1}, "method": "One abrupt interface between two stoichiometric slabs in vacuum, at 0 K, with the film strained to the substrate. Indices are on the axes of each space group's standard setting. Each crystal was relaxed beforehand in r²SCAN+rVV10 in VASP. The learned potential PET-MAD ranked its faces and endings, and with D3 chose the arrangement, and but for magnetic metals and some other magnets set the film's thinning and inner displacements and each slab's far face, which DFT holds as they are. r²SCAN+rVV10 in our DFT code (PAW, 480 eV, dipole correction) relaxed up to 6 Å on each side of the interface, and the same atoms of each slab alone, for up to three pairs of endings. The values are those of the pair with the highest work of separation less the cost of its two cuts, which is the potential's less what the bare slabs gain in DFT. Band edges are those of the unstrained bulk crystals in HSE06, plus any spin–orbit shift from r²SCAN in VASP, lined up by the atoms' potentials in each slab's middle, and followed to the interface along any field there.", "check_against_measurements": {"summary": "The barriers were compared with published measurements on 249 pairs, whatever face was measured and with a pair's two barriers related by its measured gap, and were 0.45 eV off for electrons and 0.53 for holes (root mean square), with the largest misses on wide gaps. Their differences between two substrates under one metal beat predicting none, though for electrons only narrowly without the gaps of over 5 eV, but those between two metals on one substrate didn't: they were 0.44 eV off against 0.38, though 70% of those measured at 0.2 eV or more had the right sign. The works were compared with those of 62 pairs, mostly from liquid drops on ceramics or glass and then raised by 28% (the median by which the solid metals' calculated surface energies exceed their liquids' measured surface tensions), and were 0.76 J/m² too high on average, most of all on nitrides, SiC and diamond, and their differences were worse than predicting none (1.04 against 0.54 J/m²). The dipole is unchecked. Where two metals' barriers were calculated to differ by 0.65 eV or more, the measured difference was typically a third of that, so a ranking of metals is the calculation's, and may not hold in real contacts. The 25 electron barriers that were calculated at 0.6 eV or less, with 1.5 eV or more for holes, were 0.5 eV too low on average. About a fifth of the library was added after this comparison: most of its magnets, ordered alloys and semimetals, every crystal of over 24 atoms, and those with Pr, Nd or a noble gas. Eleven electron barriers with those metals, seven of them Cr's, were then 0.77 eV off, or 0.43 without Cr on BN, which was 2.2 eV too low. Three more were stopped unfinished.", "properties": {"electron barrier": {"bar": "missed, with an error in a change of substrate of 0.63 eV, against a bar of 0.40 and 1.31 for predicting no change", "least_change_taken_as_resolved": "0.65 eV"}, "hole barrier": {"bar": "missed, with an error in a change of substrate of 0.80 eV, against a bar of 0.40 and 1.71 for predicting no change", "least_change_taken_as_resolved": "0.8 eV"}}, "failed": {"a barrier's change between two metals on one substrate": "an error of 0.44 eV, against a bar of 0.40 and 0.38 for predicting no change", "work of separation": "an error in a change of 1.04 J/m², against a bar of 0.45 and 0.54 for predicting no change"}}, "warnings": ["Nothing tests how far the two crystals would react in time, or whether this interface could be grown. Other faces, endings or oxygen contents can give very different values."], "caution": "Some of these results are doubtful; see the notes after them.", "substrate": {"formula": "ZrO2", "space_group": "P4_2/nmc", "lattice_lengths_A": [3.596, 3.596, 5.201], "face": "(001)", "cells_in_the_ending": 1, "outer_planes_before_relaxing": "O, Zr at 1.0 Å, O at 2.1 Å, O at 2.6 Å", "on_the_relaxed_bare_face": "each element's outermost atom lies at a depth of 0.0 Å for O and 0.9 Å for Zr", "hse06_gap_eV": 5.69, "r2scan_rvv10_gap_without_spin_orbit_coupling_eV": 4.58, "spin_orbit_coupling_included": true, "bare_ionisation_energy_eV": 8.9, "bare_electron_affinity_eV": 3.21}, "film": {"formula": "Co", "space_group": "Fm-3m", "lattice_lengths_A": [3.502, 3.502, 3.502], "face": "(100)", "cells_in_the_ending": 1, "outer_planes_before_relaxing": "Co, Co at 1.8 Å", "note": "The lattice lengths are the unstrained crystal's, and the bare levels the strained film's.", "bare_work_function_eV": 4.38}, "fit": "2 cells of Co(100) on 1 of ZrO₂(001), with [010] along [100], in 12.9 Å² and 35 atoms; the film is strained by +2.7% and +2.7% in the plane and −2.9% along its normal", "values": {"electron_barrier_eV": 1.33, "hole_barrier_eV": 4.36, "work_of_separation_J_per_m2": 1.66, "shortest_distance_across_A": 2.03, "interface_dipole_eV": -0.16}, "standard_errors": {}, "definitions": {"electron_barrier_eV": "The substrate's conduction edge less the Fermi level.", "hole_barrier_eV": "The Fermi level less the substrate's valence edge.", "work_of_separation_J_per_m2": "The energy to part the interface into two relaxed slabs, with the film still strained.", "shortest_distance_across_A": "The shortest distance between an atom of the substrate and one of the film.", "interface_dipole_eV": "How far joining raises the film's levels against the substrate's, from where a common vacuum level puts them."}, "search": ["the learned potential PET-MAD, with D3's dispersion, relaxed 32 placings, and has a work of separation of 2.26 J/m² for this one", "ZrO₂ ends, before relaxing and in one cell of its face, in O, Zr at 1.0 Å, O at 2.1 Å, O at 2.6 Å", "the potential has no spin, and was given Ni in place of Co", "in the search, ferromagnetic Co kept its bulk's structure throughout"], "other_endings": [], "bonding": "shortest distance across 2.03 Å (Co–O, the film's atom first); contacts within 1.17 times their covalent radii and 0.7 Å of both atoms' shortest: Co–O 15.5 per nm² at 2.03–2.05 Å", "structure": {"cell_A": [[3.596, 0.0, 0.0], [0.0, 3.596, 0.0], [0.0, 0.0, 43.2]], "symbols": "O Zr O O Zr O O Zr O O Zr O O Zr O O Zr O O Zr O Co Co Co Co Co Co Co Co Co Co Co Co Co Co", "substrate_atoms": 21, "positions_from_the_learned_potential_A": [[1.78, 0.01, 6.97], [1.78, 1.8, 7.92], [3.58, 1.81, 8.86], [1.78, 0.01, 9.59], [3.58, 0.0, 10.56], [3.59, 1.8, 11.57], [1.8, 0.0, 12.17], [1.8, 1.8, 13.18], [0.0, 1.8, 14.22], [1.8, 0.0, 14.74], [0.0, 0.0, 15.78], [0.0, 1.8, 16.82], [1.8, 0.0, 17.34], [1.8, 1.8, 18.38], [0.0, 1.77, 19.44], [1.8, 3.57, 19.98], [3.59, 3.59, 20.97], [0.04, 1.79, 22.02], [1.85, 0.0, 22.61], [1.83, 1.8, 23.56], [0.03, 1.97, 24.6], [0.93, 1.08, 36.23], [0.93, 2.88, 34.53], [0.93, 1.08, 32.83], [0.93, 2.88, 31.13], [0.93, 1.08, 29.43], [0.93, 2.88, 27.73], [0.93, 1.08, 26.03], [2.73, 2.88, 36.23], [2.73, 1.08, 34.53], [2.73, 2.88, 32.83], [2.73, 1.08, 31.13], [2.73, 2.88, 29.43], [2.73, 1.08, 27.73], [2.73, 2.88, 26.03]], "relaxed_positions_A": [[1.78, 0.01, 6.97], [1.78, 1.8, 7.92], [3.58, 1.81, 8.86], [1.78, 0.01, 9.59], [3.58, 0.0, 10.56], [3.59, 1.8, 11.57], [1.8, 0.0, 12.17], [1.8, 1.8, 13.18], [0.0, 1.8, 14.22], [1.8, 0.0, 14.74], [0.0, 0.0, 15.78], [0.0, 1.8, 16.82], [1.8, 0.0, 17.34], [1.8, 1.8, 18.38], [0.0, 1.79, 19.4], [1.8, 3.59, 19.96], [3.6, 3.61, 20.98], [0.02, 1.81, 21.98], [1.83, 0.02, 22.61], [1.83, 1.82, 23.57], [0.03, 1.94, 24.55], [0.92, 1.07, 36.27], [0.92, 2.87, 34.57], [0.92, 1.07, 32.87], [0.92, 2.87, 31.17], [0.91, 1.08, 29.49], [0.95, 2.88, 27.8], [0.9, 1.08, 26.17], [2.72, 2.87, 36.27], [2.72, 1.07, 34.57], [2.72, 2.87, 32.87], [2.72, 1.07, 31.17], [2.73, 2.86, 29.49], [2.7, 1.06, 27.8], [2.74, 2.85, 26.16]], "largest_force_eV_per_A": 0.051}, "notes_on_the_results": {"known_limit": "Against measurements of liquid metals on crystals with a gap, this method's works of separation did worse than predicting no change. They are those of ideal, clean faces, and can be many times the measured ones, above all on diamond, SiC and nitrides. "}, "run_times": ["structure search with the learned potential PET-MAD and D3 (35 atoms): 117 s on 16 vCPUs (AMD EPYC).", "r²SCAN+rVV10 potentials and edges of a bulk crystal in our DFT code (6 atoms): 4 s on 16 vCPUs (AMD EPYC).", "HSE06 band edges of a bulk crystal in our DFT code (6 atoms): 6 s on 16 vCPUs (AMD EPYC).", "r²SCAN+rVV10 relaxation of a slab in our DFT code, 3 runs (14 to 35 atoms): 50 to 552 s each on 16 vCPUs (Intel Xeon).", "r²SCAN+rVV10 single point of a slab in our DFT code, 3 runs (14 to 35 atoms): 11 to 223 s each on 16 vCPUs (AMD EPYC, Intel Xeon)."]}